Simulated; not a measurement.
{"property": "cleavage with guests", "host": "MoSi2", "host_structure": "C11b", "plane": "(0 0 1)", "guest": "In on Si sites", "coverage": "2.44 per nm², which is 1 in 4 of the plane's own cells", "series": ["The cleavage of C11b MoSi2 on (0 0 1), with guests on Si sites, 1 in 4 cells", "The cleavage of C11b MoSi2 on (0 0 1), with In on Si sites"], "definition": "The guests lie in an ordered sheet at the cut. The work of separation is the energy to part the crystal at a cut, per unit area, and so is the sum of the two new faces' energies. The rigid one moves the two sides apart with no atom relaxed, and the traction is its slope with the opening. The relaxed work's change for each guest is the guest's energy on the new face less that in the crystal, which is the segregation energy in Rice and Wang's theory of embrittlement. A negative one weakens the crystal. The number of guests is fixed, as in a fast fracture, and every cell is neutral. The relaxed work takes them from their lowest form in the crystal to their lowest on a face, and the rigid one parts the crystal as it has relaxed around them. The rigid values are those of one cut. The cut one layer further along, or one that leaves the guests on the other half, can be weaker. Other defects of the same atoms in the crystal, such as an interstitial guest beside a vacancy, weren't searched, and may be lower. The z axis is the plane's normal, so a slab's upper face is (0 0 1).", "method": "r²SCAN in VASP 6.6.1 (a patched build), on 36 sites that are 11.7 Å thick, in a cell of 6.40 × 6.40 Å, with about 12.5 Å of vacuum once they're apart. The learned potential PET-MAD ranked the plane's cuts, of which r²SCAN's lowest was taken, and searched the clean faces for a reconstruction in this cell. It then relaxed the guest from the faces' outermost Si sites, and from each sort of Si site in the crystal, in 22 relaxations. r²SCAN relaxed the lowest forms, and every value and structure here is DFT's. In the crystal the plane's lattice and the cell's lean were held, and its height relaxed on the coarser mesh, so the traction at no opening isn't quite zero. The guest was given no moment of its own in its relaxations. In the guest's relaxations, the host's own atoms were given moments only on a face whose clean form has some. Proposed forms in which a layer peels off were left out, since in a metastable crystal they begin another phase. So were clean faces on which the search's heat or hard shakes had put an atom on another element's site, or sunk one metal below another, which takes diffusion. The slab's middle, with 12 of its atoms, was held as in the crystal. The rest was relaxed on 16 k-points, and the energy is on 49 k-points, with Methfessel–Paxton smearing of 0.2 eV and, where its faces differ, a dipole correction. A relaxation had that only if the slab has a gap and its two vacuum levels differ by over 1 eV. The closed cell has the same points in the plane, and its cut was opened by lengthening its third vector, with fewer points along that as it opens, which can move the curve's tail by up to 3% of the work. All values are from plane waves to 600 eV and the PAW datasets Mo_sv_GW, Si and In_d_GW. Stresses were corrected for the basis's Pulay stress. Moments, parallel on each face, were tried on any d elements among the atoms that lose bonds. A magnetic state is given if it's over 4 meV lower, so where moments are just setting in, a traction can be too high by a few per cent of the peak. PBEsol, RPBE and r²SCAN+rVV10 repeated the key energies, and the traction at r²SCAN's peak, as single points on its structures, strained to their own lattices, but for r²SCAN+rVV10, which is on r²SCAN's. The other functionals had the starting moments of r²SCAN's magnetic states, and tried no others. Bader's charges are from critic2. Neighbours are listed out to 3.14 Å, or to 1.22 times the nearest one's distance if that is more, and gaps are those on the k-mesh. There is no spin–orbit coupling, zero-point motion or temperature.", "known_errors": "Values of this sort haven't been checked against measurements. In a few tests, a finer k-mesh, a thicker slab or single points in a second code, our DFT code, moved a guest's change in the relaxed work by about 0.01 eV, or under 1% of its cell's work. A harder search of 9 random cases moved none by over 0.01 eV. Those forms are included, but a face, or a guest on a site, may have a lower one too. The changes in the rigid work and the traction depend far more on the guest's form, and on how it lies to the cut: with N in AlN, two equally low forms give the first as 0.0 and −1.0 eV. ", "doubts": ["Some of these results are doubtful; see the notes after them."], "change_in_the_relaxed_work_eV_per_guest": {"r2SCAN": -2.44, "PBEsol": -2.29, "RPBE": -2.57, "r2SCAN+rVV10": -2.38}, "agreement_on_that_change": "The methods agree on the sign. They span 0.28 eV, or 12% of their mean size.", "change_in_the_relaxed_work_percent": {"r2SCAN": -19.3, "PBEsol": -17.1, "RPBE": -22.7, "r2SCAN+rVV10": -17.0}, "change_in_the_rigid_work_eV_per_guest": {"r2SCAN": -1.65, "PBEsol": -1.65, "RPBE": -1.68, "r2SCAN+rVV10": -1.64}, "change_in_the_peak_traction_percent": {"r2SCAN": -15.4, "PBEsol": -14.4, "RPBE": -16.3, "r2SCAN+rVV10": -14.7}, "agreement_on_the_traction's_change": "The methods agree on the sign. They span 1.9 percentage points, or 13% of their mean size.", "relaxed_work_of_separation_J_per_m2": {"with_guests": {"r2SCAN": 3.98, "PBEsol": 4.37, "RPBE": 3.36, "r2SCAN+rVV10": 4.54}, "clean": {"r2SCAN": 4.93, "PBEsol": 5.27, "RPBE": 4.35, "r2SCAN+rVV10": 5.48}}, "peak_traction_GPa": {"with_guests": {"r2SCAN": 29.9, "PBEsol": 30.7, "RPBE": 27.0, "r2SCAN+rVV10": 31.0}, "clean": {"r2SCAN": 35.4, "PBEsol": 35.8, "RPBE": 32.2, "r2SCAN+rVV10": 36.3}}, "cut": {"bonds_broken_in_the_cell": "8 Mo–Si of 2.62 Å, 16 Si–Si of 2.63 Å", "outermost_atoms": "4 Si on both faces", "gap_between_its_atomic_planes_ang": 1.33}, "perfect_crystal_r2SCAN": {"space_group": "I4/mmm (139)", "conventional_cell_to_which_the_indices_refer": {"a_ang": 3.202, "c_ang": 7.817}, "atoms": [{"element": "Si", "neighbours_ang": "1 Si at 2.575, 4 Mo at 2.605, 1 Mo at 2.621, 4 Si at 2.628", "bader_charge_e": -0.05}, {"element": "Mo", "neighbours_ang": "8 Si at 2.605, 2 Si at 2.621", "bader_charge_e": 0.09}]}, "guest_in_the_crystal_r2SCAN": {"distance_from_the_cut's_middle_ang": 0.63, "neighbours_ang": "4 Si at 2.677, 1 Si at 2.693, 1 Mo at 2.697, 4 Mo at 2.723, 4 Si at 3.203", "bader_charge_e": 0.28, "expansion_along_the_normal_ang": 0.14, "starts_on_the_coarser_mesh": [{"start": "one of the search's", "ended": "as the one given"}], "structure": {"cell_ang": [[6.404, 0.0, 0.0], [0.0, 6.404, 0.0], [-1.601, -1.601, 11.869]], "atoms_ang": ["Si 0.038 0.038 0.719", "Mo 1.602 -1.602 1.995", "Si -0.008 -0.008 3.303", "Si 1.600 -1.600 4.637", "Mo 3.200 -3.204 5.938", "Si 1.598 -1.598 7.224", "Si 3.202 -3.202 8.556", "Mo 4.846 -4.846 9.831", "Si 0.038 3.164 0.719", "Mo 1.602 1.602 2.008", "Si -0.007 3.210 3.305", "Si 1.600 1.600 4.641", "Mo 3.200 0.002 5.923", "Si 1.598 1.598 7.226", "Si 3.202 0.000 8.559", "Mo 4.846 -1.558 9.831", "Si 3.202 0.000 11.175", "Si 3.164 0.038 0.719", "Mo 4.802 -1.602 2.077", "Si 3.210 -0.007 3.305", "Si 4.804 -1.600 4.646", "Mo 6.406 -3.204 5.923", "Si 4.807 -1.597 7.224", "Si 6.404 -3.202 8.559", "Mo 7.962 -4.846 9.832", "Si 6.404 -3.202 11.175", "Si 3.164 3.164 0.718", "Mo 4.802 1.602 1.995", "Si 3.210 3.210 3.305", "Si 4.804 1.600 4.637", "Mo 6.406 0.002 5.917", "Si 4.806 1.598 7.224", "Si 6.404 0.000 8.541", "Mo 7.962 -1.559 9.831", "Si 6.405 0.001 11.172", "In 3.202 -3.202 11.249"]}}, "guest_on_a_face_r2SCAN": {"face": "upper", "height_over_the_host's_outermost_atom_ang": 1.03, "neighbours_ang": "4 Mo at 3.224, 4 Si at 3.388, 1 Si at 3.432", "bader_charge_e": 0.28, "work_function_eV": {"upper_face": 4.58, "lower_face": 4.6}, "starts_on_the_coarser_mesh": [{"start": "one of the search's", "ended": "as the one given"}], "structure": {"cell_ang": [[6.404, 0.0, 0.0], [0.0, 6.404, 0.0], [0.0, 0.0, 22.9]], "atoms_ang": ["Si 0.001 -0.001 6.372", "Mo 1.602 -1.602 7.565", "Si 0.001 -0.001 8.857", "Si 1.602 -1.602 10.159", "Mo 3.203 -3.203 11.446", "Si 1.602 -1.602 12.734", "Si 3.203 -3.203 14.147", "Mo 4.824 -4.824 15.314", "Si 0.001 3.201 6.362", "Mo 1.602 1.600 7.565", "Si 0.001 3.201 8.851", "Si 1.602 1.600 10.159", "Mo 3.203 -0.001 11.446", "Si 1.602 1.600 12.734", "Si 3.203 -0.001 14.026", "Mo 4.824 -1.581 15.314", "Si 3.203 -0.001 16.471", "Si 3.203 -0.001 6.362", "Mo 4.804 -1.602 7.565", "Si 3.203 -0.001 8.851", "Si 4.804 -1.602 10.159", "Mo 6.405 -3.203 11.446", "Si 4.804 -1.602 12.734", "Si 6.405 -3.203 14.026", "Mo 7.985 -4.824 15.314", "Si 6.405 -3.203 16.471", "Si 3.203 3.201 6.370", "Mo 4.804 1.600 7.565", "Si 3.203 3.201 8.856", "Si 4.804 1.600 10.159", "Mo 6.405 -0.001 11.446", "Si 4.804 1.600 12.734", "Si 6.405 -0.001 14.050", "Mo 7.985 -1.581 15.314", "Si 6.405 -0.001 16.552", "In 3.203 -3.203 17.579"]}}, "clean_slab_r2SCAN": {"work_function_eV": 4.6, "largest_move_from_the_crystal's_sites_ang": 0.11}, "rigid_opening_with_guests_r2SCAN": {"columns": ["opening_ang", "energy_J_per_m2", "traction_GPa", "largest_moment_muB"], "rows": ["0 | 0.0 | -0.09 | –", "0.25 | 0.325 | 22.5 | –", "0.45 | 0.85 | 28.8 | –", "0.61 | 1.323 | 29.9 | –", "0.65 | 1.442 | 29.9 | –", "0.9 | 2.162 | 27.2 | –", "1.4 | 3.265 | 16.3 | –", "2.2 | 4.022 | 5.01 | –", "apart | 4.393 | – | 0.08"]}, "rigid_opening_clean_r2SCAN": {"columns": ["opening_ang", "energy_J_per_m2", "traction_GPa"], "rows": ["0 | 0.0 | 0.0", "0.25 | 0.401 | 27.4", "0.45 | 1.034 | 34.5", "0.58 | 1.489 | 35.4", "0.65 | 1.736 | 35.1", "0.9 | 2.577 | 31.8", "1.4 | 3.857 | 18.7", "2.2 | 4.687 | 5.09", "apart | 5.039 | –"]}, "notes_on_the_results": {"doubts": ["From either of two starts, a single point for PBEsol's value kept under half the moments of the state that it repeats, so it may be another magnetic state's.", "From either of two starts, a single point for RPBE's value kept under half the moments of the state that it repeats, so it may be another magnetic state's."]}, "run_times": ["r²SCAN relaxation of the crystal, in VASP (3 atoms): 440 s on 16 vCPUs (AMD EPYC).", "a search of cuts and their faces on the learned potential PET-MAD (9 atoms): 59 s on 16 vCPUs (Intel Xeon).", "r²SCAN relaxation of a slab, in VASP (9 atoms): 159 s on 16 vCPUs (Intel Xeon).", "r²SCAN trial of moments, in VASP (9 atoms): 284 s on 16 vCPUs (AMD EPYC).", "r²SCAN relaxation of a slab, from a shake, in VASP (9 atoms): 330 s on 16 vCPUs (AMD EPYC).", "a search of faces in a wider cell on the learned potential PET-MAD (36 atoms): 459 s on 16 vCPUs (AMD EPYC).", "r²SCAN relaxation of a slab, in VASP, 2 runs (36 atoms): 299 to 988 s each on 32 vCPUs (AMD EPYC).", "r²SCAN trial of moments, in VASP (36 atoms): 1,728 s on 32 vCPUs (AMD EPYC).", "r²SCAN relaxation of a slab, from a shake, in VASP (36 atoms): 1,895 s on 32 vCPUs (AMD EPYC).", "a search of a guest's sites on the learned potential PET-MAD (36 atoms): 89 s on 16 vCPUs (AMD EPYC).", "r²SCAN single point of the closed cell, in VASP, 3 runs (36 atoms): 225 to 583 s each on 32 vCPUs (AMD EPYC, Intel Xeon).", "r²SCAN single point of a slab, in VASP, 4 runs (36 atoms): 482 to 2,821 s each on 32 vCPUs (AMD EPYC, Intel Xeon).", "r²SCAN single point of a partly opened cut, in VASP, 14 runs (36 atoms): 621 to 3,085 s each on 32 vCPUs (AMD EPYC, Intel Xeon).", "PBEsol relaxation of the crystal, in VASP (3 atoms): 74 s on 16 vCPUs (AMD EPYC).", "PBEsol single point of the closed cell, in VASP, 2 runs (36 atoms): 348 to 424 s each on 32 vCPUs (AMD EPYC).", "PBEsol single point of a slab, in VASP, 5 runs (36 atoms): 273 to 2,516 s each on 32 vCPUs (AMD EPYC).", "PBEsol single point of a partly opened cut, in VASP, 2 runs (36 atoms): 374 to 613 s each on 32 vCPUs (AMD EPYC).", "RPBE relaxation of the crystal, in VASP (3 atoms): 117 s on 16 vCPUs (AMD EPYC).", "RPBE single point of the closed cell, in VASP, 2 runs (36 atoms): 337 to 501 s each on 32 vCPUs (AMD EPYC).", "RPBE single point of a slab, in VASP, 5 runs (36 atoms): 384 to 1,643 s each on 32 vCPUs (AMD EPYC, Intel Xeon).", "RPBE single point of a partly opened cut, in VASP, 2 runs (36 atoms): 376 to 648 s each on 32 vCPUs (AMD EPYC, Intel Xeon).", "r²SCAN+rVV10 single point of the closed cell, in VASP, 2 runs (36 atoms): 371 to 625 s each on 32 vCPUs (AMD EPYC).", "r²SCAN+rVV10 single point of a slab, in VASP, 4 runs (36 atoms): 496 to 2,586 s each on 32 vCPUs (AMD EPYC).", "r²SCAN+rVV10 single point of a partly opened cut, in VASP, 2 runs (36 atoms): 737 to 942 s each on 32 vCPUs (AMD EPYC).", "r²SCAN relaxation of the crystal with its guest, in VASP (36 atoms): 1,251 s on 32 vCPUs (AMD EPYC)."]}